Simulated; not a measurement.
{"series": "Solutes at the A step (close-packed, with a square microfacet) on Ru(0001)", "what_changes": "the guest", "about": "These values are gathered from the members' own records, and the series may have further members that aren't given here. A pair of members is compared in the methods that have both. The methods disagree on it if two put it in opposite orders, each by more than any stated margin, and it's otherwise too close to tell if one is within that margin. Signs are counted likewise. A percentage is null where the mean size is within the margin. Agreement between methods doesn't show that they're right.", "quantities": [{"quantity": "the binding to the step, in eV", "methods_and_checks": ["Single points in VASP on PBEsol's structures, each stretched to the method's own bulk lattice, at 0 K and with no reconstruction. The method missed our check of whether guests gather at steps: r²SCAN+rVV10 matched 27 of 29 observations on our usual k-mesh, but so does always guessing steps. The cell's size is the largest numerical error that we found. In PBEsol tests of guests on Cu, Mo and Ru, terraces about 1.5 times as wide moved the binding by 0.01 to 0.12 eV, which is 5 to 40% of those over 0.1 eV."], "members": [{"member": "Ag", "note": "The single points leave forces of up to 0.44 eV/Å in RPBE, so relaxing further in that method would change the energy more than usual.", "r²SCAN+rVV10": 0.48, "PBEsol": 0.5, "RPBE": 0.46}, {"member": "Al", "r²SCAN+rVV10": 0.12, "PBEsol": 0.16, "RPBE": 0.07}, {"member": "Au", "note": "The single points leave forces of up to 0.43 eV/Å in RPBE, so relaxing further in that method would change the energy more than usual.", "r²SCAN+rVV10": 0.3, "PBEsol": 0.32, "RPBE": 0.33}, {"member": "Co", "note": "The single points leave forces of up to 0.56 eV/Å in r²SCAN+rVV10, so relaxing further in that method would change the energy more than usual. In r²SCAN+rVV10 the sum of the sizes of the host's moments differs by 4.2 μB between these places, so their energies may be of unlike magnetic states. In r²SCAN+rVV10 the host itself takes up moments whose sizes add up to as much as 6 μB, so that method's values are for a magnetised slab. r²SCAN+rVV10 has several electronic states of this guest, and may have a lower one that neither start found.", "r²SCAN+rVV10": 0.32, "PBEsol": 0.27, "RPBE": 0.22, "LDA": 0.26}, {"member": "Cu", "r²SCAN+rVV10": 0.37, "PBEsol": 0.41, "RPBE": 0.35}, {"member": "In", "r²SCAN+rVV10": 0.26, "PBEsol": 0.31, "RPBE": 0.26}, {"member": "Mn", "note": "The single points leave forces of up to 0.93 eV/Å in r²SCAN+rVV10 and 0.37 eV/Å in RPBE, so relaxing further in those methods would change the energy more than usual. In r²SCAN+rVV10 the sum of the sizes of the host's moments differs by 2.1 μB between these places, so their energies may be of unlike magnetic states. In r²SCAN+rVV10 the host itself takes up moments whose sizes add up to as much as 5 μB, so that method's values are for a magnetised slab.", "r²SCAN+rVV10": 0.31, "PBEsol": 0.24, "RPBE": 0.21}, {"member": "Mo", "r²SCAN+rVV10": 0.18, "PBEsol": 0.16, "RPBE": 0.17}, {"member": "Si", "r²SCAN+rVV10": 0.41, "PBEsol": 0.4, "RPBE": 0.35}, {"member": "Sn", "r²SCAN+rVV10": 0.35, "PBEsol": 0.39, "RPBE": 0.34}, {"member": "W", "r²SCAN+rVV10": 0.27, "PBEsol": 0.24, "RPBE": 0.26}], "agreement": {"margin": 0.05, "all methods": {"on_each_member's_sign": {"agree": 11, "disagree": 0}, "on_each_pair's_order": {"agree": 33, "disagree": 0, "too_close_to_tell": 22}}, "PBEsol against r²SCAN+rVV10": {"on_each_member's_sign": {"agree": 11, "disagree": 0}, "on_each_pair's_order": {"agree": 37, "disagree": 0, "too_close_to_tell": 18}, "mean_difference": 0.00273, "mean_absolute_difference_as_percent_of_the_mean_size": 11.6, "mean_absolute_difference_in_changes_between_members_as_percent_of_their_mean_size": 40.9}, "RPBE against r²SCAN+rVV10": {"on_each_member's_sign": {"agree": 11, "disagree": 0}, "on_each_pair's_order": {"agree": 34, "disagree": 0, "too_close_to_tell": 21}, "mean_difference": -0.0318, "mean_absolute_difference_as_percent_of_the_mean_size": 12.2, "mean_absolute_difference_in_changes_between_members_as_percent_of_their_mean_size": 39.9}}}, {"quantity": "the energy in the edge, relative to that in the terrace, in eV", "methods_and_checks": ["Single points in VASP on PBEsol's structures, each stretched to the method's own bulk lattice, at 0 K and with no reconstruction. The method missed our check of whether guests gather at steps: r²SCAN+rVV10 matched 27 of 29 observations on our usual k-mesh, but so does always guessing steps. The cell's size is the largest numerical error that we found. In PBEsol tests of guests on Cu, Mo and Ru, terraces about 1.5 times as wide moved the binding by 0.01 to 0.12 eV, which is 5 to 40% of those over 0.1 eV."], "members": [{"member": "Ag", "note": "The single points leave forces of up to 0.44 eV/Å in RPBE, so relaxing further in that method would change the energy more than usual.", "r²SCAN+rVV10": -0.46, "PBEsol": -0.48, "RPBE": -0.47}, {"member": "Al", "r²SCAN+rVV10": -0.12, "PBEsol": -0.16, "RPBE": -0.07}, {"member": "Au", "note": "The single points leave forces of up to 0.43 eV/Å in RPBE, so relaxing further in that method would change the energy more than usual.", "r²SCAN+rVV10": -0.3, "PBEsol": -0.32, "RPBE": -0.33}, {"member": "Co", "note": "The single points leave forces of up to 0.56 eV/Å in r²SCAN+rVV10, so relaxing further in that method would change the energy more than usual. In r²SCAN+rVV10 the sum of the sizes of the host's moments differs by 4.2 μB between these places, so their energies may be of unlike magnetic states. In r²SCAN+rVV10 the host itself takes up moments whose sizes add up to as much as 6 μB, so that method's values are for a magnetised slab. r²SCAN+rVV10 has several electronic states of this guest, and may have a lower one that neither start found.", "r²SCAN+rVV10": -0.32, "PBEsol": -0.27, "RPBE": -0.22, "LDA": -0.26}, {"member": "Cu", "r²SCAN+rVV10": -0.37, "PBEsol": -0.41, "RPBE": -0.35}, {"member": "In", "r²SCAN+rVV10": -0.26, "PBEsol": -0.31, "RPBE": -0.26}, {"member": "Mn", "note": "The single points leave forces of up to 0.93 eV/Å in r²SCAN+rVV10 and 0.37 eV/Å in RPBE, so relaxing further in those methods would change the energy more than usual. In r²SCAN+rVV10 the sum of the sizes of the host's moments differs by 2.1 μB between these places, so their energies may be of unlike magnetic states. In r²SCAN+rVV10 the host itself takes up moments whose sizes add up to as much as 5 μB, so that method's values are for a magnetised slab.", "r²SCAN+rVV10": -0.31, "PBEsol": -0.24, "RPBE": -0.21}, {"member": "Mo", "r²SCAN+rVV10": 0.06, "PBEsol": 0.06, "RPBE": 0.09}, {"member": "Si", "r²SCAN+rVV10": -0.41, "PBEsol": -0.4, "RPBE": -0.35}, {"member": "Sn", "r²SCAN+rVV10": -0.35, "PBEsol": -0.39, "RPBE": -0.34}, {"member": "W", "r²SCAN+rVV10": 0.25, "PBEsol": 0.24, "RPBE": 0.27}], "agreement": {"margin": 0.05, "all methods": {"on_each_member's_sign": {"agree": 11, "disagree": 0}, "on_each_pair's_order": {"agree": 39, "disagree": 0, "too_close_to_tell": 16}}, "PBEsol against r²SCAN+rVV10": {"on_each_member's_sign": {"agree": 11, "disagree": 0}, "on_each_pair's_order": {"agree": 41, "disagree": 0, "too_close_to_tell": 14}, "mean_difference": -0.00818, "mean_absolute_difference_as_percent_of_the_mean_size": 10.9, "mean_absolute_difference_in_changes_between_members_as_percent_of_their_mean_size": 18.8}, "RPBE against r²SCAN+rVV10": {"on_each_member's_sign": {"agree": 11, "disagree": 0}, "on_each_pair's_order": {"agree": 39, "disagree": 0, "too_close_to_tell": 16}, "mean_difference": 0.0318, "mean_absolute_difference_as_percent_of_the_mean_size": 13.4, "mean_absolute_difference_in_changes_between_members_as_percent_of_their_mean_size": 21.3}}}, {"quantity": "the energy in the foot, relative to that in the terrace, in eV", "methods_and_checks": ["Single points in VASP on PBEsol's structures, each stretched to the method's own bulk lattice, at 0 K and with no reconstruction. The method missed our check of whether guests gather at steps: r²SCAN+rVV10 matched 27 of 29 observations on our usual k-mesh, but so does always guessing steps. The cell's size is the largest numerical error that we found. In PBEsol tests of guests on Cu, Mo and Ru, terraces about 1.5 times as wide moved the binding by 0.01 to 0.12 eV, which is 5 to 40% of those over 0.1 eV."], "members": [{"member": "Ag", "note": "The single points leave forces of up to 0.44 eV/Å in RPBE, so relaxing further in that method would change the energy more than usual.", "r²SCAN+rVV10": 0.52, "PBEsol": 0.52, "RPBE": 0.52}, {"member": "Al", "r²SCAN+rVV10": 0.42, "PBEsol": 0.42, "RPBE": 0.32}, {"member": "Au", "note": "The single points leave forces of up to 0.43 eV/Å in RPBE, so relaxing further in that method would change the energy more than usual.", "r²SCAN+rVV10": 0.49, "PBEsol": 0.47, "RPBE": 0.48}, {"member": "Co", "note": "The single points leave forces of up to 0.56 eV/Å in r²SCAN+rVV10, so relaxing further in that method would change the energy more than usual. In r²SCAN+rVV10 the sum of the sizes of the host's moments differs by 4.2 μB between these places, so their energies may be of unlike magnetic states. In r²SCAN+rVV10 the host itself takes up moments whose sizes add up to as much as 6 μB, so that method's values are for a magnetised slab. r²SCAN+rVV10 has several electronic states of this guest, and may have a lower one that neither start found.", "r²SCAN+rVV10": 0.12, "PBEsol": 0.13, "RPBE": 0.12, "LDA": 0.11}, {"member": "Cu", "r²SCAN+rVV10": 0.32, "PBEsol": 0.34, "RPBE": 0.3}, {"member": "In", "r²SCAN+rVV10": 0.77, "PBEsol": 0.77, "RPBE": 0.7}, {"member": "Mn", "note": "The single points leave forces of up to 0.93 eV/Å in r²SCAN+rVV10 and 0.37 eV/Å in RPBE, so relaxing further in those methods would change the energy more than usual. In r²SCAN+rVV10 the sum of the sizes of the host's moments differs by 2.1 μB between these places, so their energies may be of unlike magnetic states. In r²SCAN+rVV10 the host itself takes up moments whose sizes add up to as much as 5 μB, so that method's values are for a magnetised slab.", "r²SCAN+rVV10": 0.2, "PBEsol": 0.1, "RPBE": 0.11}, {"member": "Mo", "r²SCAN+rVV10": -0.18, "PBEsol": -0.16, "RPBE": -0.17}, {"member": "Si", "r²SCAN+rVV10": 0.5, "PBEsol": 0.49, "RPBE": 0.41}, {"member": "Sn", "r²SCAN+rVV10": 0.8, "PBEsol": 0.79, "RPBE": 0.71}, {"member": "W", "r²SCAN+rVV10": -0.27, "PBEsol": -0.24, "RPBE": -0.26}], "agreement": {"margin": 0.05, "all methods": {"on_each_member's_sign": {"agree": 11, "disagree": 0}, "on_each_pair's_order": {"agree": 48, "disagree": 0, "too_close_to_tell": 7}}, "PBEsol against r²SCAN+rVV10": {"on_each_member's_sign": {"agree": 11, "disagree": 0}, "on_each_pair's_order": {"agree": 49, "disagree": 0, "too_close_to_tell": 6}, "mean_difference": -0.00545, "mean_absolute_difference_as_percent_of_the_mean_size": 4.8, "mean_absolute_difference_in_changes_between_members_as_percent_of_their_mean_size": 8.5}, "RPBE against r²SCAN+rVV10": {"on_each_member's_sign": {"agree": 11, "disagree": 0}, "on_each_pair's_order": {"agree": 49, "disagree": 0, "too_close_to_tell": 6}, "mean_difference": -0.0409, "mean_absolute_difference_as_percent_of_the_mean_size": 10.7, "mean_absolute_difference_in_changes_between_members_as_percent_of_their_mean_size": 13.1}}}, {"quantity": "the energy added against the step, relative to that in the terrace, in eV", "methods_and_checks": ["Single points in VASP on PBEsol's structures, each stretched to the method's own bulk lattice, at 0 K and with no reconstruction. The method missed our check of whether guests gather at steps: r²SCAN+rVV10 matched 27 of 29 observations on our usual k-mesh, but so does always guessing steps. The cell's size is the largest numerical error that we found. In PBEsol tests of guests on Cu, Mo and Ru, terraces about 1.5 times as wide moved the binding by 0.01 to 0.12 eV, which is 5 to 40% of those over 0.1 eV."], "members": [{"member": "Ag", "note": "The single points leave forces of up to 0.44 eV/Å in RPBE, so relaxing further in that method would change the energy more than usual.", "r²SCAN+rVV10": -0.48, "PBEsol": -0.5, "RPBE": -0.58}, {"member": "Al", "r²SCAN+rVV10": 0.05, "PBEsol": 0.01, "RPBE": 0.12}, {"member": "Au", "note": "The single points leave forces of up to 0.43 eV/Å in RPBE, so relaxing further in that method would change the energy more than usual.", "r²SCAN+rVV10": -0.21, "PBEsol": -0.2, "RPBE": -0.33}, {"member": "Co", "note": "The single points leave forces of up to 0.56 eV/Å in r²SCAN+rVV10, so relaxing further in that method would change the energy more than usual. In r²SCAN+rVV10 the sum of the sizes of the host's moments differs by 4.2 μB between these places, so their energies may be of unlike magnetic states. In r²SCAN+rVV10 the host itself takes up moments whose sizes add up to as much as 6 μB, so that method's values are for a magnetised slab. r²SCAN+rVV10 has several electronic states of this guest, and may have a lower one that neither start found.", "r²SCAN+rVV10": -0.15, "PBEsol": -0.06, "RPBE": -0.08, "LDA": -0.03}, {"member": "Cu", "r²SCAN+rVV10": -0.23, "PBEsol": -0.28, "RPBE": -0.27}, {"member": "In", "r²SCAN+rVV10": -0.18, "PBEsol": -0.24, "RPBE": -0.23}, {"member": "Mn", "note": "The single points leave forces of up to 0.93 eV/Å in r²SCAN+rVV10 and 0.37 eV/Å in RPBE, so relaxing further in those methods would change the energy more than usual. In r²SCAN+rVV10 the sum of the sizes of the host's moments differs by 2.1 μB between these places, so their energies may be of unlike magnetic states. In r²SCAN+rVV10 the host itself takes up moments whose sizes add up to as much as 5 μB, so that method's values are for a magnetised slab.", "r²SCAN+rVV10": -0.31, "PBEsol": -0.18, "RPBE": -0.18}, {"member": "Mo", "r²SCAN+rVV10": 0.22, "PBEsol": 0.26, "RPBE": 0.24}, {"member": "Si", "r²SCAN+rVV10": -0.36, "PBEsol": -0.33, "RPBE": -0.3}, {"member": "Sn", "r²SCAN+rVV10": -0.32, "PBEsol": -0.34, "RPBE": -0.33}, {"member": "W", "r²SCAN+rVV10": 0.52, "PBEsol": 0.54, "RPBE": 0.52}], "agreement": {"margin": 0.05, "all methods": {"on_each_member's_sign": {"agree": 9, "disagree": 0, "too_close_to_tell": 2}, "on_each_pair's_order": {"agree": 42, "disagree": 4, "too_close_to_tell": 9}}, "PBEsol against r²SCAN+rVV10": {"on_each_member's_sign": {"agree": 10, "disagree": 0, "too_close_to_tell": 1}, "on_each_pair's_order": {"agree": 44, "disagree": 2, "too_close_to_tell": 9}, "mean_difference": 0.0118, "mean_absolute_difference_as_percent_of_the_mean_size": 16.8, "mean_absolute_difference_in_changes_between_members_as_percent_of_their_mean_size": 21.5}, "RPBE against r²SCAN+rVV10": {"on_each_member's_sign": {"agree": 10, "disagree": 0, "too_close_to_tell": 1}, "on_each_pair's_order": {"agree": 42, "disagree": 2, "too_close_to_tell": 11}, "mean_difference": 0.00273, "mean_absolute_difference_as_percent_of_the_mean_size": 22.1, "mean_absolute_difference_in_changes_between_members_as_percent_of_their_mean_size": 28.6}}}, {"quantity": "the energy added on the terrace, relative to that in the terrace, in eV", "methods_and_checks": ["Single points in VASP on PBEsol's structures, each stretched to the method's own bulk lattice, at 0 K and with no reconstruction. The method missed our check of whether guests gather at steps: r²SCAN+rVV10 matched 27 of 29 observations on our usual k-mesh, but so does always guessing steps. The cell's size is the largest numerical error that we found. In PBEsol tests of guests on Cu, Mo and Ru, terraces about 1.5 times as wide moved the binding by 0.01 to 0.12 eV, which is 5 to 40% of those over 0.1 eV."], "members": [{"member": "Ag", "note": "The single points leave forces of up to 0.44 eV/Å in RPBE, so relaxing further in that method would change the energy more than usual.", "r²SCAN+rVV10": 0.18, "PBEsol": 0.18, "RPBE": -0.11}, {"member": "Al", "r²SCAN+rVV10": 1.26, "PBEsol": 1.22, "RPBE": 1.21}, {"member": "Au", "note": "The single points leave forces of up to 0.43 eV/Å in RPBE, so relaxing further in that method would change the energy more than usual.", "r²SCAN+rVV10": 0.59, "PBEsol": 0.64, "RPBE": 0.23}, {"member": "Co", "note": "The single points leave forces of up to 0.56 eV/Å in r²SCAN+rVV10, so relaxing further in that method would change the energy more than usual. In r²SCAN+rVV10 the sum of the sizes of the host's moments differs by 4.2 μB between these places, so their energies may be of unlike magnetic states. In r²SCAN+rVV10 the host itself takes up moments whose sizes add up to as much as 6 μB, so that method's values are for a magnetised slab. r²SCAN+rVV10 has several electronic states of this guest, and may have a lower one that neither start found.", "r²SCAN+rVV10": 0.91, "PBEsol": 1.01, "RPBE": 0.82, "LDA": 1.09}, {"member": "Cu", "r²SCAN+rVV10": 0.65, "PBEsol": 0.6, "RPBE": 0.43}, {"member": "In", "r²SCAN+rVV10": 0.81, "PBEsol": 0.74, "RPBE": 0.55}, {"member": "Mn", "note": "The single points leave forces of up to 0.93 eV/Å in r²SCAN+rVV10 and 0.37 eV/Å in RPBE, so relaxing further in those methods would change the energy more than usual. In r²SCAN+rVV10 the sum of the sizes of the host's moments differs by 2.1 μB between these places, so their energies may be of unlike magnetic states. In r²SCAN+rVV10 the host itself takes up moments whose sizes add up to as much as 5 μB, so that method's values are for a magnetised slab.", "r²SCAN+rVV10": 0.66, "PBEsol": 0.86, "RPBE": 0.68}, {"member": "Mo", "r²SCAN+rVV10": 1.45, "PBEsol": 1.53, "RPBE": 1.31}, {"member": "Si", "r²SCAN+rVV10": 0.8, "PBEsol": 0.88, "RPBE": 0.75}, {"member": "Sn", "r²SCAN+rVV10": 0.78, "PBEsol": 0.76, "RPBE": 0.59}, {"member": "W", "r²SCAN+rVV10": 1.92, "PBEsol": 1.96, "RPBE": 1.73}], "agreement": {"margin": 0.05, "all methods": {"on_each_member's_sign": {"agree": 10, "disagree": 1}, "on_each_pair's_order": {"agree": 47, "disagree": 2, "too_close_to_tell": 6}}, "PBEsol against r²SCAN+rVV10": {"on_each_member's_sign": {"agree": 11, "disagree": 0}, "on_each_pair's_order": {"agree": 47, "disagree": 2, "too_close_to_tell": 6}, "mean_difference": 0.0336, "mean_absolute_difference_as_percent_of_the_mean_size": 7.3, "mean_absolute_difference_in_changes_between_members_as_percent_of_their_mean_size": 17.7}, "RPBE against r²SCAN+rVV10": {"on_each_member's_sign": {"agree": 10, "disagree": 1}, "on_each_pair's_order": {"agree": 49, "disagree": 2, "too_close_to_tell": 4}, "mean_difference": -0.165, "mean_absolute_difference_as_percent_of_the_mean_size": 18.6, "mean_absolute_difference_in_changes_between_members_as_percent_of_their_mean_size": 26.2}}}]}